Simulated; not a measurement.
{"formula": "Hf4Ir3Pd", "space_group": "Pm", "property": "orbital make-up of the electronic states", "method": {"name": "r²SCAN, with Löwdin's projections of the states", "program": "our DFT code", "known_error": "In our tests on 61 crystals, our DFT code and VASP agreed within 0.05 eV on a centre and 1 point on a share nine times in ten, but another choice of orbitals often changes a share by 10 to 60% of itself, and typically moves a centre by 0.1 eV, or by 0.3 for an early metal's d and 0.7 for a metal's p."}, "notes": ["Our DFT code projects the states on free atoms' orbitals, made orthogonal by Löwdin's method, and our own script averages over energy, so counts and shares are approximate.", "A shell's centre is the mean energy of the middle 80% of its filled states, over all its element's atoms, and its marks are the means around their 10% and 90% points. Its count includes its share of the bonds, so a formally empty shell has one too.", "Energies are from the Fermi level, and states are counted down to −12 eV, or −17 for Hf 5d. A shell may have gaps between its marks, so its centre is a mean and needn't be a level. Weight in a distant band can pull a mark far out, and the centre too.", "Densities of states are of both spins, and are converged to about 5%, except beside narrow peaks and in dips. Those at the Fermi level are averaged over about 0.1 eV, so beside a steep edge they take in its tail.", "The rest of the states lies in shells that aren't named, such as most elements' outer s, or in no orbital, as between the atoms. Most metals' empty p shells aren't projected on, so their neighbours' counts and shares take in part of that weight.", "These states are calculated without spin–orbit coupling, which would split Hf 5d and Ir 5d."], "structure": {"cell": {"a": 5.377, "b": 4.418, "c": 6.087, "beta": 90.13}, "sites": [["Hf", "1a", 0, 0, 0], ["Hf", "1a", 0.2214, 0, 0.4829], ["Hf", "1b", 0.5043, 0.5, 0.8409], ["Hf", "1b", 0.7165, 0.5, 0.3371], ["Ir", "1a", 0.5319, 0, 0.1133], ["Ir", "1a", 0.6933, 0, 0.6225], ["Ir", "1b", 0.1924, 0.5, 0.211], ["Pd", "1b", 0.0241, 0.5, 0.7105]], "relaxed_in": "r²SCAN", "starting_structure": "a guess, made by putting other elements into another crystal's structure, and relaxing or resizing it with learned potentials"}, "values": {"filled_shells": {"Hf 5d": {"electrons_per_atom": 2.9, "centre_eV": -2.98, "lower_mark_eV": -5.3, "upper_mark_eV": -0.5}, "Ir 5d": {"electrons_per_atom": 8.0, "centre_eV": -3.22, "lower_mark_eV": -5.0, "upper_mark_eV": -1.6}, "Pd 4d": {"electrons_per_atom": 9.2, "centre_eV": -4.07, "lower_mark_eV": -5.3, "upper_mark_eV": -2.4}}, "states_at_the_fermi_level_per_eV_per_atom": 0.73, "mean_states_per_eV_per_atom_in_ranges_from_the_fermi_level": {"−1.5 to 0 eV": 0.53, "−0.3 to 0 eV": 0.46, "0 to 0.3 eV": 0.81, "0 to 1.5 eV": 0.57}, "shares_at_the_fermi_level_percent": {"Hf 5d": 61, "Ir 5d": 14, "Pd 4d": 3, "the rest": 22}, "states_at_the_fermi_level_per_eV_per_atom_of_its_element": {"Hf 5d": 0.89, "Ir 5d": 0.27, "Pd 4d": 0.18}}, "ground_state": {"method": "r²SCAN", "program": "our DFT code", "energy_above_hull_meV_per_atom": 21, "magnetic_order": "none"}, "notes_on_the_results": {"notes": ["Within 1.5 eV of the Fermi level the density of states, per eV and atom and averaged over about 0.1 eV, is highest (0.85) at +0.10 eV. It stays above half of that from −0.13 to +0.58 eV. Within 1.5 eV of the Fermi level it is lowest (0.39) at −0.20 eV."]}, "run_times": {"this_property": ["Our DFT code, r²SCAN single point with density of states (8 atoms, 336 k-points, 1,980-point k-mesh for the density of states): 86 s on 16 vCPUs (AMD EPYC)."]}}